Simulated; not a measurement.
{"material": "amorphous Si₄₄Al₃₄Mg₂₂ oxide", "family": "silicate, aluminate and oxynitride glasses", "design": {"Al": 34, "Mg": 22, "Sr": 0, "La": 0, "Y": 0, "Sc": 0, "Ta": 0, "Ti": 0, "nitrogen": 0}, "nominal_atomic_percent": {"Si": 16.86, "Al": 13.03, "Mg": 8.43, "O": 61.69}, "method": "One small cell of this glass, which a learned potential quenched from the melt. r²SCAN in the DFT code relaxed the atoms without spin, in a cell whose volume the potential had set, and HSE06 was run on the result. A gap lies between a cell's highest filled and lowest empty levels at Γ, so tail and defect states count. The formation energy is from the elements' crystals and O₂ and N₂ molecules, with no correction. The quench is many orders of magnitude faster than any real melt's, and the glass has no hydrogen or pores, so a deposited film may be denser or lighter. This composition may crystallise or unmix when it is really melted.", "check_against_measurements": "None of these values has been checked against measurements.", "atoms_in_the_cell": {"Al": 10, "Mg": 7, "O": 48, "Si": 13}, "shows_crystalline_order": false, "formation_energy_ev_per_atom": -2.99, "r2scan_gap_ev": 3.571, "hse06_gap_ev": 4.649, "relaxation": {"converged": true, "steps": 6, "energy_change_ev": -0.066, "largest_force_left_ev_per_angstrom": 0.028}, "structure_from_the_learned_potential": {"cubic_cell_side_angstrom": 10.033, "positions_angstrom": {"Al": [[5.644, 3.952, 9.898], [8.046, 8.762, 3.845], [1.433, 3.556, 9.703], [0.108, 2.414, 2.823], [6.656, 5.081, 7.486], [9.372, 3.505, 5.583], [1.213, 5.372, 2.459], [6.035, 0.406, 5.673], [9.775, 6.17, 7.154], [9.203, 0.607, 5.5]], "Mg": [[5.328, 6.489, 2.105], [5.458, 7.308, 9.113], [4.058, 5.585, 4.877], [1.002, 0.517, 0.772], [7.965, 4.9, 2.071], [2.204, 7.733, 7.061], [8.185, 9.503, 8.309]], "O": [[7.291, 3.516, 0.69], [3.8, 0.167, 9.92], [3.178, 3.602, 6.049], [8.134, 1.521, 9.127], [9.732, 3.592, 9.63], [6.64, 3.358, 7.962], [5.181, 1.924, 5.513], [9.355, 8.308, 0.275], [6.681, 0.611, 7.325], [5.929, 5.52, 5.904], [3.619, 8.042, 8.403], [7.619, 7.276, 4.614], [4.533, 2.638, 9.587], [7.646, 8.92, 2.17], [7.554, 0.166, 4.785], [8.303, 4.717, 5.054], [4.351, 7.226, 3.726], [3.6, 9.774, 3.077], [2.679, 1.396, 4.891], [2.332, 8.468, 4.986], [9.897, 4.171, 2.687], [0.854, 6.82, 3.42], [2.88, 4.901, 3.278], [0.38, 7.276, 5.993], [5.661, 5.425, 8.888], [0.73, 6.979, 8.439], [4.758, 4.603, 1.342], [4.4, 7.704, 0.769], [9.789, 2.107, 4.525], [0.563, 4.53, 6.477], [2.806, 6.014, 6.362], [6.452, 5.28, 3.329], [9.519, 9.839, 6.985], [8.561, 2.291, 6.57], [4.857, 9.21, 5.375], [9.31, 1.733, 1.39], [1.508, 1.31, 2.526], [2.252, 4.364, 8.441], [0.884, 6.16, 0.907], [7.33, 6.535, 1.156], [6.972, 8.529, 9.507], [3.855, 2.43, 2.687], [3.43, 1.361, 7.477], [1.918, 1.826, 9.583], [2.123, 3.932, 1.236], [1.783, 8.65, 0.261], [8.166, 5.895, 7.576], [9.803, 9.156, 4.235]], "Si": [[3.67, 2.043, 6.015], [2.216, 4.629, 6.883], [3.847, 8.644, 4.267], [3.505, 3.919, 2.107], [7.778, 8.051, 0.816], [0.803, 7.891, 4.586], [0.668, 7.406, 10.002], [8.604, 2.642, 0.215], [7.097, 5.754, 4.734], [2.947, 1.216, 3.299], [3.429, 8.622, 9.908], [3.489, 1.543, 9.105], [7.438, 2.002, 7.696]]}}, "structure_relaxed_by_dft": {"cubic_cell_side_angstrom": 10.033, "positions_angstrom": {"Al": [[5.645, 3.939, 9.878], [8.062, 8.776, 3.824], [1.426, 3.566, 9.696], [0.123, 2.419, 2.821], [6.673, 5.079, 7.504], [9.369, 3.521, 5.572], [1.217, 5.375, 2.458], [6.044, 0.416, 5.672], [9.786, 6.152, 7.146], [9.2, 0.604, 5.528]], "Mg": [[5.308, 6.492, 2.109], [5.401, 7.302, 9.115], [4.091, 5.595, 4.868], [1.007, 0.523, 0.765], [7.922, 4.898, 2.089], [2.208, 7.72, 7.057], [8.166, 9.487, 8.315]], "O": [[7.301, 3.509, 0.699], [3.763, 0.17, 9.949], [3.203, 3.593, 6.053], [8.142, 1.522, 9.123], [9.727, 3.606, 9.624], [6.628, 3.353, 7.996], [5.197, 1.936, 5.52], [9.317, 8.262, 0.191], [6.688, 0.611, 7.327], [5.953, 5.549, 5.926], [3.604, 8.079, 8.404], [7.61, 7.292, 4.583], [4.508, 2.641, 9.579], [7.7, 8.928, 2.138], [7.56, 0.171, 4.782], [8.326, 4.756, 5.032], [4.354, 7.24, 3.732], [3.615, 9.784, 3.089], [2.697, 1.393, 4.896], [2.336, 8.476, 5.006], [9.894, 4.17, 2.697], [0.868, 6.825, 3.42], [2.909, 4.904, 3.268], [0.383, 7.268, 5.992], [5.659, 5.431, 8.888], [0.766, 6.951, 8.426], [4.753, 4.605, 1.322], [4.362, 7.696, 0.769], [9.805, 2.103, 4.528], [0.588, 4.527, 6.472], [2.845, 6.008, 6.365], [6.407, 5.28, 3.361], [9.504, 9.847, 7.014], [8.537, 2.314, 6.557], [4.863, 9.219, 5.388], [9.342, 1.73, 1.375], [1.52, 1.302, 2.536], [2.274, 4.357, 8.439], [0.853, 6.149, 0.9], [7.298, 6.536, 1.18], [6.934, 8.506, 9.5], [3.856, 2.433, 2.681], [3.443, 1.346, 7.484], [1.898, 1.828, 9.568], [2.106, 3.916, 1.244], [1.754, 8.64, 0.259], [8.19, 5.878, 7.61], [9.813, 9.157, 4.245]], "Si": [[3.686, 2.034, 6.029], [2.242, 4.62, 6.88], [3.845, 8.655, 4.279], [3.506, 3.918, 2.091], [7.755, 8.032, 0.797], [0.811, 7.894, 4.584], [0.651, 7.384, 9.984], [8.607, 2.641, 0.21], [7.096, 5.771, 4.737], [2.963, 1.221, 3.303], [3.403, 8.624, 9.912], [3.472, 1.537, 9.112], [7.435, 2.004, 7.7]]}}, "run_times": ["a learned potential's quench at 7 K/ps in LAMMPS, 4 melts to a run, 4 runs (397 to 402 atoms): 4,664 to 4,735 s each on 4 vCPUs (AMD EPYC).", "a learned potential's quench of 6 small cells in LAMMPS (78 atoms): 247 s on 4 vCPUs (AMD EPYC).", "r²SCAN relaxation, 6 runs (76 to 81 atoms): 17 to 38 s each on 16 vCPUs (AMD EPYC).", "r²SCAN single point, 6 runs (76 to 81 atoms): 9 to 11 s each on 16 vCPUs (AMD EPYC).", "HSE06 single point, 6 runs (76 to 81 atoms): 19 to 29 s each on 16 vCPUs (AMD EPYC, Intel Xeon)."]}